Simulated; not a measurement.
{"formula": "MnTi6S12", "space_group": "C2/m", "property": "plasma frequency and Fermi velocity", "method": {"name": "r²SCAN", "program": "The DFT code and BoltzTraP2 26.3.1", "known_error": "In our tests on 28 metals, its plasma frequencies missed the measured ones by 13% in the median and were mostly too high, most of all in the magnets Fe and FeSn, at 1.7 and 2.6 times the measured."}, "notes": ["BoltzTraP2 interpolated the bands from 446 irreducible k-points. The sums over the Fermi surface are at 300 K, without spin–orbit coupling. The plasma frequency is Drude's, unscreened. All electrons are taken to have one mean free path λ, which isn't calculated. Correlations that make electrons heavier are left out.", "These are the figures of the magnetic order that is given, and can change much with that order.", "The remaining notes are on the crystal's structure and ground state.", "Without a U, r²SCAN can turn an insulating sulfide or selenide with moments into a metal, as r²SCAN did GaV₄S₈ in our tests, though most such metals had no gap in HSE06 either.", "r²SCAN can give a metal moments that are too large, or that the real one lacks, and can choose the wrong order."], "caution": "The crystal's structure or ground state is in some doubt; see the notes after the results.", "values": {"plasma_frequency_eV": 1.77, "rms_fermi_velocity_1e5_m_per_s": 2.48, "resistivity_times_mean_free_path_1e-16_ohm_m2": 41.2, "lowest_plasma_frequency_eV": 0.85, "highest_plasma_frequency_eV": 2.1, "resistivity_times_mean_free_path_along_best_axis_1e-16_ohm_m2": 29.4, "resistivity_times_mean_free_path_along_worst_axis_1e-16_ohm_m2": 146, "spin_polarisation_of_current_percent": -35}, "structure": {"cell": {"a": 13.29, "b": 10.269, "c": 5.935, "beta": 116.19}, "sites": [["Mn", "2a", 0, 0, 0], ["Ti", "4i", 0.2603, 0, 0.2589], ["Ti", "8j", 0.2483, 0.3334, 0.2547], ["S", "4i", 0.1313, 0, 0.4617], ["S", "4i", 0.3695, 0, 0.0293], ["S", "8j", 0.129, 0.3313, 0.4637], ["S", "8j", 0.1321, 0.1657, 0.9662]], "relaxed_in": "r²SCAN", "starting_structure": "a guess, made by putting other elements into another crystal's structure, and relaxing or resizing it with learned potentials"}, "ground_state": {"method": "r²SCAN", "program": "dft", "energy_above_hull_meV_per_atom": 0, "magnetic_order": "ferromagnetic", "kind_of_order_is_decided_in_this_method": false}, "notes_on_the_results": {"notes": ["The plasma frequency is 2.10 eV along b, 2.05 along c and 0.85 normal to the bc plane, with a root mean square of 1.77.", "The resistivity times λ is 29.4 × 10⁻¹⁶ Ω m² along b, 31.4 along c and 146 normal to the bc plane, with a harmonic mean of 41.2.", "The mean plasma frequency is 1.01 eV for the majority spin and 1.45 eV for the minority spin, which add in squares. In these sums the two spins have 0.11 and 0.26 states per eV and atom, with root-mean-square velocities of 2.55 and 2.45 × 10⁵ m/s. With one relaxation time, the current's spin polarisation is 35%, in favour of the minority spin.", "The remaining notes are on the crystal's structure and ground state.", "The magnetic order is undecided, since the lowest states are too close to rank with confidence."]}, "run_times": {"this_property": ["r²SCAN single point with band energies, 5 runs (19 atoms, 704 k-points, spin-polarised): from 92 s (bands at 72 k-points) to 2.5 min (bands at 320 k-points) on 16 vCPUs (AMD EPYC), summing to 9.9 min.", "BoltzTraP2, band interpolation and Boltzmann transport, 3 runs (19 atoms): from 3 s (13 bands, 72 irreducible k-points) to 5 s (13 bands, 446 irreducible k-points) on 4 vCPUs (AMD EPYC), summing to 12 s.", "Together these used 2.7 vCPU-hours."]}}